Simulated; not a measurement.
{"material": "amorphous Si₄₇La₂₇Y₂₆ oxide", "family": "silicate, aluminate and oxynitride glasses", "design": {"Al": 0, "Mg": 0, "Sr": 0, "La": 27, "Y": 26, "Sc": 0, "Ta": 0, "Ti": 0, "nitrogen": 0}, "nominal_atomic_percent": {"Si": 17.18, "La": 9.87, "Y": 9.51, "O": 63.44}, "method": "One small cell of this glass, which a learned potential quenched from the melt. r²SCAN in the DFT code relaxed the atoms without spin, in a cell whose volume the potential had set, and HSE06 was run on the result. A gap lies between a cell's highest filled and lowest empty levels at Γ, so tail and defect states count. The formation energy is from the elements' crystals and O₂ and N₂ molecules, with no correction. The quench is many orders of magnitude faster than any real melt's, and the glass has no hydrogen or pores, so a deposited film may be denser or lighter. This composition may crystallise or unmix when it is really melted.", "check_against_measurements": "None of these values has been checked against measurements.", "atoms_in_the_cell": {"La": 8, "O": 52, "Si": 14, "Y": 8}, "shows_crystalline_order": false, "formation_energy_ev_per_atom": -3.418, "r2scan_gap_ev": 4.747, "hse06_gap_ev": 6.005, "relaxation": {"converged": true, "steps": 7, "energy_change_ev": -0.102, "largest_force_left_ev_per_angstrom": 0.04}, "structure_from_the_learned_potential": {"cubic_cell_side_angstrom": 10.529, "positions_angstrom": {"La": [[8.078, 9.668, 4.99], [8.838, 7.221, 1.434], [2.887, 9.983, 8.939], [3.973, 2.562, 1.19], [1.255, 4.153, 7.938], [7.704, 0.868, 1.592], [7.04, 4.855, 9.273], [3.801, 2.011, 5.309]], "O": [[7.049, 5.183, 3.147], [3.93, 8.478, 7.223], [1.256, 2.096, 6.157], [4.096, 1.033, 2.983], [10.332, 0.622, 0.538], [7.854, 7.63, 3.787], [2.39, 4.417, 1.722], [8.358, 3.528, 5.206], [9.649, 0.689, 6.032], [0.931, 2.124, 2.355], [6.343, 10.251, 3.366], [8.359, 1.169, 9.582], [4.757, 5.945, 8.994], [2.172, 6.03, 7.071], [0.346, 0.94, 8.455], [8.591, 6.937, 9.554], [6.15, 4.676, 6.014], [8.891, 3.141, 2.465], [3.733, 3.745, 7.147], [8.954, 0.533, 3.41], [7.258, 6.63, 7.395], [0.616, 7.6, 0.972], [6.236, 9.817, 6.539], [2.764, 3.037, 9.445], [1.254, 9.984, 2.552], [6.465, 3.021, 1.546], [9.255, 8.313, 7.167], [1.414, 8.07, 8.971], [7.573, 3.165, 7.718], [3.909, 3.617, 3.658], [5.341, 7.543, 5.281], [5.398, 2.982, 9.293], [0.894, 5.513, 9.907], [4.269, 8.835, 2.555], [2.975, 7.032, 0.269], [10.273, 3.046, 9.854], [10.102, 5.828, 5.662], [5.551, 6.331, 0.914], [5.818, 0.261, 10.154], [8.283, 4.922, 0.825], [2.44, 0.706, 0.525], [4.911, 8.425, 9.976], [7.244, 9.025, 8.826], [1.476, 9.965, 6.771], [7.189, 8.944, 0.967], [4.108, 1.247, 7.859], [6.147, 1.977, 5.935], [1.592, 4.721, 4.269], [10.191, 5.709, 2.9], [3.555, 6.262, 3.292], [1.134, 7.426, 4.405], [4.193, 9.947, 4.951]], "Si": [[4.544, 6.847, 10.316], [8.14, 7.747, 8.214], [4.746, 10.155, 3.373], [7.053, 3.306, 6.162], [1.401, 7.008, 10.198], [6.321, 9.251, 10.169], [4.954, 8.951, 6.065], [4.02, 2.799, 8.457], [7.592, 4.082, 2.083], [9.925, 1.477, 9.696], [0.534, 0.754, 6.811], [2.901, 4.781, 3.226], [1.152, 0.698, 1.555], [0.459, 5.933, 4.303]], "Y": [[7.901, 5.89, 5.224], [0.211, 4.081, 1.229], [2.176, 8.068, 2.545], [5.648, 7.062, 3.025], [6.583, 1.093, 8.172], [9.947, 2.202, 4.249], [4.361, 6.036, 6.839], [0.899, 7.786, 6.747]]}}, "structure_relaxed_by_dft": {"cubic_cell_side_angstrom": 10.529, "positions_angstrom": {"La": [[8.052, 9.64, 5.008], [8.851, 7.219, 1.448], [2.939, 9.979, 8.971], [3.947, 2.638, 1.214], [1.248, 4.141, 7.958], [7.666, 0.862, 1.578], [7.089, 4.859, 9.242], [3.778, 1.992, 5.306]], "O": [[7.036, 5.188, 3.129], [3.894, 8.433, 7.178], [1.25, 2.085, 6.113], [4.12, 1.045, 2.959], [10.318, 0.607, 0.532], [7.886, 7.625, 3.767], [2.372, 4.463, 1.76], [8.331, 3.517, 5.175], [9.647, 0.67, 6.026], [0.933, 2.141, 2.328], [6.337, 10.191, 3.367], [8.338, 1.181, 9.594], [4.798, 5.921, 8.966], [2.166, 6.033, 7.114], [0.331, 1.038, 8.437], [8.65, 6.948, 9.561], [6.164, 4.689, 6.049], [8.848, 3.108, 2.444], [3.689, 3.736, 7.128], [8.936, 0.497, 3.394], [7.334, 6.595, 7.404], [0.656, 7.574, 1.015], [6.183, 9.841, 6.559], [2.807, 3.086, 9.475], [1.24, 10.015, 2.563], [6.433, 3.058, 1.492], [9.277, 8.315, 7.155], [1.405, 8.087, 9.013], [7.65, 3.162, 7.684], [3.926, 3.629, 3.648], [5.396, 7.57, 5.268], [5.428, 2.967, 9.207], [0.868, 5.519, 9.912], [4.252, 8.844, 2.526], [2.992, 6.981, 0.257], [10.261, 3.048, 9.901], [10.12, 5.802, 5.726], [5.548, 6.293, 0.9], [5.787, 0.223, 10.105], [8.303, 4.941, 0.835], [2.435, 0.716, 0.514], [4.915, 8.387, 9.946], [7.257, 8.996, 8.801], [1.486, 9.997, 6.825], [7.173, 8.908, 0.935], [4.048, 1.258, 7.852], [6.128, 1.995, 5.963], [1.64, 4.753, 4.334], [10.178, 5.682, 2.982], [3.564, 6.285, 3.32], [1.117, 7.428, 4.45], [4.16, 9.941, 4.929]], "Si": [[4.549, 6.814, 10.291], [8.188, 7.735, 8.216], [4.733, 10.15, 3.358], [7.049, 3.312, 6.161], [1.415, 7.0, 10.216], [6.321, 9.223, 10.127], [4.934, 8.951, 6.05], [4.013, 2.81, 8.441], [7.571, 4.085, 2.065], [9.911, 1.484, 9.705], [0.525, 0.775, 6.813], [2.908, 4.807, 3.26], [1.144, 0.709, 1.536], [0.47, 5.922, 4.367]], "Y": [[7.927, 5.878, 5.203], [0.193, 4.094, 1.244], [2.158, 8.097, 2.599], [5.659, 7.085, 2.997], [6.581, 1.121, 8.159], [9.922, 2.166, 4.232], [4.344, 6.029, 6.813], [0.921, 7.812, 6.789]]}}, "run_times": ["a learned potential's quench at 7 K/ps in LAMMPS, 4 melts to a run, 4 runs (402 atoms): 4,657 to 4,738 s each on 4 vCPUs (AMD EPYC).", "a learned potential's quench of 6 small cells in LAMMPS (82 atoms): 244 s on 4 vCPUs (AMD EPYC).", "r²SCAN relaxation, 6 runs (82 atoms): 36 to 215 s each on 16 vCPUs (AMD EPYC, Intel Xeon).", "r²SCAN single point, 6 runs (82 atoms): 6 to 12 s each on 16 vCPUs (AMD EPYC, Intel Xeon).", "HSE06 single point, 6 runs (82 atoms): 17 to 40 s each on 16 vCPUs (AMD EPYC, Intel Xeon)."]}